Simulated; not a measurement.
{"formula": "La2BC", "space_group": "C2/m", "property": "Bader charges", "method": {"name": "r²SCAN+rVV10, with Bader's analysis of the density", "program": "our DFT code", "known_error": "In our tests on over 100 crystals, our DFT code's and VASP's mean charges of an element differed by 0.01 e in the median, and by about 0.3 e at most, in perchlorates, where our DFT code's match a calculation with all the electrons."}, "notes": ["Sites are numbered by element in the order of the structure's list, and are given only where an element's atoms differ by 0.05 e or more.", "A Bader charge is not an oxidation state: in a salt it's usually smaller, and in an alloy it also counts how the atoms share the space.", "Our own script averages the atoms' charges, and gives any maximum of the density on a bond between two like atoms of a non-metal or metalloid to those atoms.", "Electrons between the atoms, as in an electride, count as an atom's unless the density has a maximum there."], "values": {"mean_charges_e": {"La": 1.13, "B": 0.0, "C": -2.25}, "charges_of_unlike_sites_e": {"La1": 1.02, "La2": 1.24}, "mean_basin_volumes_Å3": {"La": 32.4, "B": 12.8, "C": 17.4}}, "structure": {"cell": {"a": 13.995, "b": 3.782, "c": 9.581, "beta": 131.56}, "sites": [["La", "4i", 0.0504, 0, 0.3511], ["La", "4i", 0.2821, 0, 0.8677], ["B", "4i", 0.4297, 0, 0.3943], ["C", "4i", 0.3718, 0, 0.1943]], "relaxed_in": "r²SCAN+rVV10", "starting_structure": "a guess, made by putting other elements into another crystal's structure, and relaxing or resizing it with learned potentials"}, "ground_state": {"method": "r²SCAN+rVV10", "program": "our DFT code", "energy_above_hull_meV_per_atom": 0, "magnetic_order": "none"}, "run_times": {"this_property": ["Our DFT code, r²SCAN+rVV10 single point with Bader charges (8 atoms, 540 k-points): 15 s on 16 vCPUs (AMD EPYC)."]}}